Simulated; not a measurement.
{"material": "amorphous Fe₅₉Mn₁₇Ta₁₆Mo₈", "family": "amorphous alloys with manganese", "design": {"base": "Fe", "second": "Ta", "second_percent": 16, "third": "Mn", "third_percent": 17, "fourth": "Mo", "fourth_percent": 8}, "nominal_atomic_percent": {"Fe": 59.0, "Mn": 17.0, "Mo": 8.0, "Ta": 16.0}, "method": "One cell of this glass, which learned potentials quenched from the melt and DFT then relaxed. One cell's values scatter about the glass's. So fast a quench leaves more disorder than a real glass has, and the composition may really crystallise or unmix. VASP then calculated the cells in r²SCAN at one k-point, with collinear spin from a ferromagnetic start. A cell counts as relaxed if no force is over 0.15 eV/Å. A learned potential proposes how the ions follow a strain, and directions in which it slides are pinned. That can leave one cell's modulus a fifth too high. The moduli are Voigt's averages, an upper bound. Neighbours are counted within the mean of their solid-angle shells, and their means are over the atoms. The mean bond length averages each kind of bond's median. The formation energy is from the elements' crystals and molecules, whose runs had their own cutoff and k-meshes, with no correction. Manganese's is antiferromagnetic γ-Mn, which r²SCAN put 0.12 eV per atom below the one collinear state that was tried of its real form, α-Mn.", "check_against_measurements": {"summary": "No magnetisation of this sort of alloy was compared with measurement. The spins were held collinear, and each calculation started from a ferromagnet. No other arrangement was tried, so this may not be even the calculation's own lowest state. A real alloy of this sort may be non-collinear, a spin glass or not ferromagnetic at all, so its magnetisation may be far lower, and its density and stiffness may differ with that.", "properties": {}}, "caution": "Some of these results are doubtful; see the notes after them.", "atoms_in_the_cell": {"Fe": 58, "Mn": 16, "Mo": 8, "Ta": 16}, "density_g_per_cm3": 9.779, "mean_coordination": 12.633, "mean_bond_length_angstrom": 2.693, "formation_energy_ev_per_atom": 0.196, "failures": ["It gave no elastic constants. The learned potential, which proposes the ions' moves, kept sliding into other minima.", "The run was lost."], "structure_from_the_learned_potential": {"cubic_cell_side_angstrom": 10.977, "positions_angstrom": {"Fe": [[5.489, 3.402, 3.137], [2.519, 6.243, 4.733], [6.302, 1.656, 4.841], [4.002, 5.43, 2.85], [2.461, 1.223, 0.766], [8.866, 8.261, 6.858], [7.11, 1.857, 9.389], [6.845, 7.28, 5.445], [5.288, 3.824, 9.509], [4.225, 6.886, 9.561], [1.105, 3.419, 8.131], [6.318, 5.688, 3.204], [2.437, 8.854, 4.711], [9.872, 10.406, 6.458], [9.737, 9.956, 0.022], [1.524, 1.892, 3.194], [4.231, 10.76, 0.083], [7.389, 4.01, 8.265], [10.345, 4.379, 3.052], [10.794, 9.517, 8.669], [9.516, 2.943, 9.383], [6.705, 0.958, 2.532], [4.91, 9.116, 6.082], [8.584, 0.524, 4.555], [8.674, 6.042, 3.498], [6.171, 10.585, 8.486], [6.731, 9.84, 4.164], [0.245, 0.231, 1.509], [3.314, 8.399, 0.329], [8.891, 5.378, 9.506], [10.884, 1.344, 5.204], [5.579, 9.67, 1.877], [2.737, 5.246, 8.773], [7.165, 7.928, 2.899], [9.53, 4.584, 0.68], [0.336, 8.203, 6.237], [4.725, 1.309, 9.253], [4.817, 5.618, 5.087], [5.228, 7.174, 1.267], [4.584, 10.631, 4.213], [7.439, 3.809, 10.784], [9.531, 8.033, 2.162], [5.919, 2.451, 7.195], [7.574, 8.42, 0.623], [0.905, 5.922, 7.158], [9.176, 3.203, 4.781], [8.874, 0.316, 8.96], [1.748, 4.734, 2.993], [2.864, 4.681, 6.448], [10.924, 1.346, 7.6], [9.749, 4.325, 7.359], [1.964, 2.018, 6.311], [2.525, 7.373, 2.498], [4.157, 1.3, 2.655], [7.707, 6.053, 1.208], [7.814, 6.266, 7.52], [0.443, 5.009, 9.853], [2.354, 0.926, 8.644]], "Mn": [[0.33, 6.1, 1.353], [10.161, 6.895, 8.243], [9.576, 6.115, 5.72], [2.402, 0.358, 4.678], [5.85, 7.992, 7.911], [0.75, 8.598, 1.205], [8.839, 1.593, 0.542], [3.682, 2.981, 7.719], [1.703, 10.061, 10.463], [1.564, 10.361, 6.679], [5.371, 4.684, 0.909], [7.003, 10.801, 10.928], [8.991, 8.667, 4.556], [5.602, 8.82, 10.328], [3.296, 3.351, 1.83], [9.922, 1.714, 2.897]], "Mo": [[4.69, 7.919, 3.832], [1.453, 7.578, 9.421], [8.535, 10.325, 2.227], [6.634, 6.306, 9.955], [7.292, 10.115, 6.451], [9.862, 7.281, 10.725], [3.653, 9.515, 8.807], [5.588, 2.122, 0.628]], "Ta": [[2.696, 10.089, 2.27], [5.2, 5.352, 7.524], [0.105, 10.141, 3.903], [0.285, 7.021, 3.858], [0.229, 1.113, 10.071], [0.605, 3.247, 1.08], [0.631, 4.013, 5.319], [2.74, 5.739, 0.5], [3.083, 7.493, 6.948], [2.869, 3.117, 10.212], [8.107, 8.794, 9.135], [7.137, 4.357, 5.465], [7.827, 3.478, 2.454], [4.237, 0.527, 6.664], [3.726, 3.011, 4.767], [8.462, 1.893, 6.881]]}}, "structure_relaxed_by_dft": {"cubic_cell_side_angstrom": 10.973, "positions_angstrom": {"Fe": [[5.509, 3.369, 3.151], [2.405, 6.371, 4.808], [6.408, 1.708, 4.823], [4.034, 5.369, 3.042], [2.558, 1.219, 0.752], [8.462, 8.36, 6.72], [7.078, 1.86, 9.301], [6.902, 7.278, 5.27], [5.245, 3.797, 9.528], [4.143, 6.864, 9.597], [1.077, 3.357, 8.08], [6.28, 5.692, 3.263], [2.363, 8.801, 4.679], [9.814, 10.326, 6.578], [9.831, 10.008, 10.926], [1.573, 1.96, 3.223], [4.29, 10.725, 0.063], [7.34, 4.044, 8.227], [10.338, 4.399, 3.022], [10.926, 9.709, 8.708], [9.438, 2.928, 9.257], [6.919, 1.009, 2.573], [4.485, 9.049, 5.847], [8.672, 0.461, 4.582], [8.616, 5.992, 3.466], [6.072, 10.564, 8.608], [6.885, 9.776, 4.174], [0.343, 0.26, 1.573], [3.353, 8.368, 0.498], [8.841, 5.486, 9.52], [10.888, 1.346, 5.28], [5.695, 9.758, 1.854], [2.64, 5.213, 8.787], [7.218, 7.888, 2.791], [9.567, 4.304, 0.574], [0.281, 8.144, 6.094], [4.675, 1.327, 9.276], [4.733, 6.18, 5.293], [5.32, 7.152, 1.245], [4.858, 10.679, 4.232], [7.434, 3.824, 10.711], [9.513, 7.869, 2.057], [5.905, 2.42, 7.181], [7.699, 8.358, 0.546], [0.818, 5.785, 7.099], [9.133, 3.3, 4.823], [8.869, 0.33, 8.989], [1.79, 4.728, 3.116], [2.787, 4.682, 6.311], [10.878, 1.27, 7.63], [9.693, 4.325, 7.347], [1.956, 1.952, 6.307], [2.593, 7.26, 2.534], [4.294, 1.26, 2.693], [7.818, 5.991, 1.177], [7.71, 6.28, 7.482], [0.379, 4.904, 9.801], [2.303, 0.91, 8.678]], "Mn": [[0.364, 6.023, 1.294], [10.124, 7.137, 8.126], [9.526, 6.112, 5.715], [2.562, 0.329, 4.629], [5.712, 8.002, 7.748], [0.787, 8.645, 1.507], [8.822, 1.624, 0.498], [3.617, 2.982, 7.712], [1.716, 10.113, 10.57], [1.599, 10.255, 6.774], [5.435, 4.696, 0.936], [7.1, 10.776, 10.936], [9.107, 8.578, 4.455], [5.633, 8.745, 10.288], [3.399, 3.289, 1.808], [9.943, 1.822, 2.905]], "Mo": [[4.741, 8.045, 3.589], [1.473, 7.508, 9.593], [8.653, 10.216, 2.23], [6.546, 6.304, 9.869], [6.983, 10.402, 6.473], [10.015, 7.341, 10.614], [3.562, 9.48, 8.862], [5.653, 2.075, 0.649]], "Ta": [[2.811, 10.152, 2.293], [5.05, 5.282, 7.54], [0.182, 10.175, 3.999], [0.231, 6.943, 3.797], [0.235, 1.273, 10.123], [0.776, 3.255, 1.175], [0.565, 3.922, 5.285], [2.851, 5.63, 0.583], [2.849, 7.475, 7.142], [2.798, 3.078, 10.156], [8.056, 8.813, 9.072], [7.01, 4.363, 5.486], [7.798, 3.525, 2.449], [4.194, 0.526, 6.729], [3.78, 2.956, 4.777], [8.428, 1.875, 6.842]]}}, "notes_on_the_results": {"known_limit": "This method's moduli of metallic glasses are probably too high for r²SCAN, because DFT's stresses are taken along the ions' moves that a learned potential proposes. "}, "run_times": ["melt and quench on the learned potential PET-OMat-S 1.0 (with VASP's single points, to correct its pressure), 4 runs (98 to 102 atoms): 2,682 to 3,798 s each on 16 vCPUs (AMD EPYC, Intel Xeon).", "r²SCAN relaxation in VASP, 4 runs (98 to 102 atoms): 3,800 to 21,439 s each on 16 vCPUs (AMD EPYC, Intel Xeon).", "r²SCAN elastic constants in VASP, 3 runs (98 to 102 atoms): 6,219 to 11,187 s each on 16 vCPUs (AMD EPYC).", "r²SCAN elastic constants in VASP, with no result: 658 s on 16 vCPUs (AMD EPYC).", "a step, with no result as it stopped with an error, 8 runs: 466 to 1,078 s each on 16 vCPUs (AMD EPYC, Intel Xeon)."]}